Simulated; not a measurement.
{"material": "R-3m NaHoS₂(10-11) on Ia-3 Dy₂O₃(110)", "family": "junctions of semiconductors and insulators", "design": {"substrate": "Dy2O3", "film": "NaHoS2", "fit": 1}, "method": "One abrupt interface between two stoichiometric slabs in vacuum, at 0 K, with the film strained to the substrate. Indices are on the axes of each space group's standard setting. Each crystal was relaxed beforehand in r²SCAN+rVV10 in VASP. The learned potential PET-MAD ranked its faces and endings, and with D3 chose the arrangement, and but for magnetic metals and some other magnets set the film's thinning and inner displacements and each slab's far face, which DFT holds as they are. r²SCAN+rVV10 in our DFT code (PAW, 480 eV, dipole correction) relaxed up to 6 Å on each side of the interface, and the same atoms of each slab alone, for up to three pairs of endings. The values are those of the pair with the highest work of separation less the cost of its two cuts, which is the potential's less what the bare slabs gain in DFT. Band edges are those of the unstrained bulk crystals in HSE06, plus any spin–orbit shift from r²SCAN in VASP, lined up by the atoms' potentials in each slab's middle, and followed to the interface along any field there.", "check_against_measurements": {"summary": "The valence offsets were compared with published measurements on 103 pairs, whatever face was measured, and the conduction offsets on 40, many of them derived from measured gaps. They were 0.91 and 0.93 eV off (root mean square). Half of the valence offsets were within 0.38 eV, but 19 missed by over 1 eV, and the worst by 3.9 eV. Sorted afterwards, those with a face that is said to be made neutral by a partly filled plane, or with a warning of a field, did no better than predicting no change, and those with a gap of over 6 eV were about 1.2 eV off. The work and the dipole are unchecked. About a fifth of the library was added after this comparison: most of its magnets, ordered alloys and semimetals, every crystal of over 24 atoms, and those with Pr, Nd or a noble gas.", "properties": {"valence offset": {"bar": "missed, with a mean error in a change of 0.92 eV, against a bar of 0.35 and 1.76 for predicting no change", "least_change_taken_as_resolved": "0.95 eV"}, "conduction offset": {"bar": "missed, with a mean error in a change of 0.70 eV, against a bar of 0.35 and 1.42 for predicting no change", "least_change_taken_as_resolved": "0.95 eV"}}}, "known_limit": "Where our DFT code holds a lanthanide's 4f shell in the core, it uses pslibrary's PAW files with an added f projector. That projector was set by agreement with VASP, so a repeat in VASP isn't wholly independent.", "warnings": ["The 4f electrons of Dy and Ho are held in the core, as for a trivalent atom, by pslibrary's PAW files with an added f projector that was set by agreement with VASP.", "Only those faces of Dy₂O₃ that have small cells were tried, so it may have one of lower energy.", "Nothing tests how far the two crystals would react in time, or whether this interface could be grown. Other faces, endings or oxygen contents can give very different values."], "caution": "Some of these results are doubtful; see the notes after them.", "substrate": {"formula": "Dy2O3", "space_group": "Ia-3", "lattice_lengths_A": [10.57, 10.57, 10.57], "face": "(110)", "cells_in_the_ending": 1, "outer_planes_before_relaxing": "DyO₃, Dy₃O₂ at 0.4 Å, O at 0.6 Å, Dy₃O₃ at 2.1 Å", "on_the_relaxed_bare_face": "each element's outermost atom lies at a depth of 0.0 Å for O and 0.2 Å for Dy", "hse06_gap_eV": 5.49, "r2scan_rvv10_gap_without_spin_orbit_coupling_eV": 4.43, "spin_orbit_coupling_included": true, "bare_ionisation_energy_eV": 6.06, "bare_electron_affinity_eV": 0.57}, "film": {"formula": "NaHoS2", "space_group": "R-3m", "lattice_lengths_A": [3.932, 3.932, 19.651], "face": "(10-11)", "cells_in_the_ending": 2, "outer_planes_before_relaxing": "Na, S₂ at 0.8 Å, Ho₂ at 1.7 Å, S₂ at 2.5 Å", "on_the_relaxed_bare_face": "each element's outermost atom lies at a depth of 0.0 Å for Na, 0.5 Å for S and 1.5 Å for Ho", "note": "The lattice lengths are the unstrained crystal's, and the bare levels the strained film's.", "hse06_gap_eV": 3.11, "r2scan_rvv10_gap_without_spin_orbit_coupling_eV": 2.61, "spin_orbit_coupling_included": true, "bare_ionisation_energy_eV": 5.69, "bare_electron_affinity_eV": 2.58}, "fit": "6 cells of NaHoS₂(10-11) on 2 of Dy₂O₃(110), with [2-31-1] along [1-1-1], in 158.0 Å² and 344 atoms; the film is strained by +4.0% and −3.2% in the plane and −0.2% along its normal", "values": {"valence_offset_eV": 1.86, "conduction_offset_eV": -0.52, "work_of_separation_J_per_m2": 1.15, "shortest_distance_across_A": 2.18, "interface_dipole_eV": 1.49, "alignment": "straddling (type I), with the lower conduction edge in NaHoS₂ and the higher valence edge in NaHoS₂"}, "standard_errors": {"work_of_separation_J_per_m2": 0.01, "valence_offset_eV": 0.03, "conduction_offset_eV": 0.03, "interface_dipole_eV": 0.13, "shortest_distance_across_A": 0.02}, "definitions": {"valence_offset_eV": "The film's valence edge less the substrate's.", "conduction_offset_eV": "The film's conduction edge less the substrate's.", "work_of_separation_J_per_m2": "The energy to part the interface into two relaxed slabs, with the film still strained.", "shortest_distance_across_A": "The shortest distance between an atom of the substrate and one of the film.", "interface_dipole_eV": "How far joining raises the film's levels against the substrate's, from where a common vacuum level puts them.", "standard_errors": "Rough allowances for tied endings, a field in a slab, charge in r²SCAN's bands or a semimetal's gap on the k-mesh. They aren't statistical, and leave out the method's own error."}, "search": ["the learned potential PET-MAD, with D3's dispersion, relaxed 32 placings of 2 pairs of endings, and has a work of separation of 1.18 J/m² for this one", "Dy₂O₃ ends, before relaxing and in one cell of its face, in DyO₃, Dy₃O₂ at 0.4 Å, O at 0.6 Å, Dy₃O₃ at 2.1 Å", "NaHoS₂(10-11) is made neutral by a partly filled outer plane, and ends, before relaxing and in 2 cells of its face, in Na, S₂ at 0.8 Å, Ho₂ at 1.7 Å, S₂ at 2.5 Å", "the potential has no spin, and was given Y in place of Dy and Y in place of Ho"], "other_endings": ["in the same DFT with Dy₂O₃ ending in Dy₃O₃, DyO₃ at 0.4 Å, DyO₃ at 1.9 Å, Dy₃O₂ at 2.2 Å, which ranks 0.02 J/m² behind: valence offset +1.91 eV, conduction offset −0.47 eV, dipole +1.75 eV and work of separation 1.14 J/m², with a bare ionisation energy of 5.86 eV for Dy₂O₃ and Na–O nearest across (its joined cell's furthest atom, of Na, moved 2.23 Å; less sure, for a rearranged joined cell)", "another pair of endings ties with the first, in this ranking or in the potential's alone, so its values could have come first"], "bonding": "shortest distance across 2.18 Å (Na–O, the film's atom first); contacts within 1.17 times their covalent radii and 0.7 Å of both atoms' shortest: Na–O 3.2 per nm² at 2.18–2.50 Å, Ho–O 3.8 per nm² at 2.20–2.31 Å, S–Dy 6.3 per nm² at 2.60–3.44 Å", "structure": {"cell_A": [[9.154, 0.0, 0.0], [3.051, 17.26, 0.0], [0.0, 0.0, 51.2]], "symbols": "Dy O O O Dy Dy O O O Dy O Dy O O Dy Dy O O Dy O Dy O O O Dy Dy O O O Dy O Dy O O Dy Dy O O Dy O Dy O O O Dy Dy O O O Dy O Dy O O Dy Dy O O Dy O Dy O O O Dy Dy O O O Dy O Dy O O Dy Dy O O Dy O Dy O O O Dy Dy O O O Dy O Dy O O Dy Dy O O Dy O Dy O O O Dy Dy O O O Dy O Dy O O Dy Dy O O Dy O Dy O O O Dy Dy O O O Dy O Dy O O Dy Dy O O Dy O Dy O O O Dy Dy O O O Dy O Dy O O Dy Dy O O Dy O Dy O O O Dy Dy O O O Dy O Dy O O Dy Dy O O Dy O Dy O O O Dy Dy O O O Dy O Dy O O Dy Dy O O Dy O Na S S Ho Ho S S Na Na S S Ho Ho S S Na Na S S Ho Ho S S Na Na S S Ho Ho S S Na Na S S Ho Ho S S Na Na S S Ho Ho S S Na Na S S Ho Ho S S Na Na S S Ho Ho S S Na Na S S Ho Ho S S Na Na S S Ho Ho S S Na Na S S Ho Ho S S Na Na S S Ho Ho S S Na Na S S Ho Ho S S Na Na S S Ho Ho S S Na Na S S Ho Ho S S Na Na S S Ho Ho S S Na Na S S Ho Ho S S Na Na S S Ho Ho S S Na", "substrate_atoms": 200, "positions_from_the_learned_potential_A": [[1.73, 5.12, 6.7], [5.41, 7.99, 6.67], [5.15, 0.82, 6.66], [3.92, 5.13, 6.74], [4.37, 2.92, 6.9], [7.4, 7.25, 6.92], [6.48, 3.27, 7.05], [2.04, 3.06, 6.99], [8.72, 5.51, 6.87], [7.3, 1.18, 7.08], [8.4, 8.54, 8.29], [4.39, 6.59, 8.28], [2.03, 6.39, 8.41], [8.66, 2.27, 8.57], [7.66, 4.28, 8.54], [7.6, 17.24, 8.6], [6.59, 6.32, 8.69], [4.01, 2.17, 8.93], [1.68, 2.01, 8.89], [6.78, 0.09, 8.94], [7.82, 7.39, 10.3], [6.59, 3.24, 10.35], [4.06, 5.6, 10.33], [8.68, 5.25, 10.44], [1.72, 5.67, 10.53], [7.81, 1.36, 10.52], [2.05, 3.47, 10.6], [9.99, 7.83, 10.67], [0.85, 0.79, 10.69], [4.39, 3.39, 10.75], [3.9, 8.62, 12.07], [7.43, 4.45, 12.15], [6.83, 6.71, 12.16], [3.78, 1.84, 12.3], [4.58, 6.47, 12.39], [1.53, 2.16, 12.39], [8.43, 2.48, 12.47], [2.32, 6.24, 12.62], [1.72, 8.49, 12.63], [5.25, 4.32, 12.71], [7.82, 0.94, 14.01], [2.2, 3.51, 14.09], [8.3, 5.11, 14.1], [1.0, 0.86, 14.18], [7.43, 7.27, 14.26], [4.38, 2.96, 14.26], [9.63, 7.7, 14.33], [5.11, 7.37, 14.41], [5.63, 1.09, 14.42], [1.33, 5.53, 14.5], [5.38, 4.23, 15.8], [1.33, 2.3, 15.88], [8.16, 2.11, 15.89], [2.58, 6.61, 16.04], [4.58, 0.0, 16.12], [7.63, 4.32, 16.12], [3.53, 2.02, 16.21], [7.1, 6.52, 16.35], [4.77, 6.33, 16.36], [9.88, 4.4, 16.44], [4.77, 3.1, 17.75], [9.63, 7.54, 17.83], [1.0, 1.26, 17.84], [5.63, 0.93, 17.92], [7.82, 1.36, 17.99], [1.72, 5.67, 17.99], [5.11, 7.77, 18.07], [6.95, 3.52, 18.15], [3.9, 5.12, 18.16], [7.43, 7.69, 18.23], [0.86, 4.34, 19.57], [4.39, 0.15, 19.62], [3.8, 2.4, 19.62], [6.83, 6.19, 19.82], [1.55, 2.18, 19.81], [4.58, 6.49, 19.87], [2.32, 6.8, 19.97], [8.45, 1.92, 20.09], [7.84, 4.22, 20.07], [2.18, 0.0, 20.15], [1.74, 5.29, 21.54], [5.21, 7.8, 21.61], [5.34, 0.91, 21.53], [4.0, 5.24, 21.67], [4.47, 3.07, 21.7], [7.38, 7.32, 21.92], [6.66, 3.42, 21.79], [2.15, 3.12, 21.78], [8.73, 5.5, 21.92], [7.51, 1.25, 21.99], [8.44, 8.48, 23.77], [4.37, 6.57, 23.44], [2.04, 6.17, 23.75], [8.8, 2.36, 23.34], [7.76, 4.39, 23.49], [4.59, 0.08, 23.43], [6.39, 6.0, 23.39], [4.12, 2.45, 23.87], [1.82, 2.02, 23.56], [6.82, 0.08, 24.18], [7.83, 13.75, 6.7], [11.52, 16.62, 6.67], [2.09, 9.45, 6.66], [10.02, 13.76, 6.74], [10.47, 11.55, 6.9], [4.35, 15.88, 6.92], [3.43, 11.9, 7.05], [8.14, 11.7, 6.99], [5.67, 14.14, 6.87], [4.25, 9.81, 7.08], [5.34, 17.17, 8.29], [10.49, 15.22, 8.28], [8.14, 15.02, 8.41], [5.61, 10.9, 8.57], [4.61, 12.91, 8.54], [10.65, 8.61, 8.6], [3.54, 14.95, 8.69], [10.12, 10.8, 8.93], [7.79, 10.64, 8.89], [3.73, 8.72, 8.94], [4.77, 16.02, 10.3], [3.54, 11.87, 10.35], [10.17, 14.23, 10.33], [5.63, 13.88, 10.44], [7.83, 14.3, 10.53], [4.76, 9.99, 10.52], [8.15, 12.1, 10.6], [6.94, 16.46, 10.67], [6.95, 9.42, 10.69], [10.49, 12.02, 10.75], [10.01, 17.25, 12.07], [4.38, 13.08, 12.15], [3.78, 15.34, 12.16], [9.88, 10.47, 12.3], [10.68, 15.1, 12.39], [7.63, 10.79, 12.39], [5.38, 11.11, 12.47], [8.43, 14.87, 12.62], [7.82, 17.12, 12.63], [11.35, 12.95, 12.71], [4.77, 9.57, 14.01], [8.3, 12.14, 14.09], [5.25, 13.74, 14.1], [7.1, 9.49, 14.18], [4.38, 15.9, 14.26], [10.48, 11.59, 14.26], [6.58, 16.33, 14.33], [11.21, 16.0, 14.41], [2.58, 9.72, 14.42], [7.43, 14.16, 14.5], [2.32, 12.86, 15.8], [7.43, 10.93, 15.88], [5.11, 10.74, 15.89], [8.68, 15.24, 16.04], [10.68, 8.63, 16.12], [4.58, 12.95, 16.12], [9.63, 10.65, 16.21], [4.05, 15.15, 16.35], [10.88, 14.96, 16.36], [6.83, 13.03, 16.44], [10.88, 11.73, 17.75], [6.58, 16.17, 17.83], [7.1, 9.89, 17.84], [2.58, 9.56, 17.92], [4.77, 9.99, 17.99], [7.82, 14.3, 17.99], [11.21, 16.4, 18.07], [3.9, 12.15, 18.15], [10.01, 13.75, 18.16], [4.38, 16.32, 18.23], [6.93, 12.93, 19.55], [10.46, 8.76, 19.59], [9.86, 11.02, 19.63], [3.76, 14.78, 19.79], [7.61, 10.77, 19.89], [10.68, 15.1, 19.86], [8.43, 15.43, 19.93], [5.36, 10.51, 20.14], [4.77, 12.79, 20.08], [8.3, 8.64, 20.28], [7.81, 13.9, 21.49], [11.35, 16.44, 21.66], [2.18, 9.39, 21.52], [10.16, 13.78, 21.64], [10.51, 11.59, 21.72], [4.39, 15.96, 21.75], [3.64, 11.91, 21.89], [8.11, 11.65, 21.93], [5.58, 14.08, 21.86], [4.29, 9.71, 22.04], [2.41, 0.08, 23.0], [10.41, 15.26, 23.36], [8.16, 15.28, 23.1], [6.47, 12.48, 24.47], [4.57, 13.02, 23.5], [10.6, 8.6, 23.48], [3.43, 14.8, 24.01], [10.15, 10.73, 23.67], [8.06, 10.93, 23.98], [3.54, 8.54, 23.75], [5.24, 11.27, 44.54], [2.64, 11.58, 44.01], [5.07, 8.65, 44.12], [9.41, 12.04, 43.06], [6.8, 14.91, 43.01], [6.69, 12.24, 42.36], [4.16, 15.17, 42.3], [3.79, 12.49, 41.52], [6.4, 9.55, 41.59], [10.09, 12.67, 40.57], [3.49, 9.77, 40.56], [7.47, 12.92, 39.77], [4.94, 15.81, 39.77], [4.91, 13.23, 38.89], [7.45, 10.36, 38.89], [11.2, 13.46, 38.08], [4.59, 10.58, 38.08], [4.27, 7.94, 37.27], [10.88, 10.81, 37.27], [5.75, 13.99, 36.41], [8.3, 11.11, 36.41], [3.17, 14.29, 35.55], [5.71, 11.42, 35.55], [5.39, 8.77, 34.73], [2.85, 11.64, 34.73], [6.6, 14.75, 33.92], [9.14, 11.87, 33.92], [4.02, 15.05, 33.06], [6.56, 12.18, 33.06], [6.52, 9.6, 32.2], [3.97, 12.48, 32.2], [3.65, 9.83, 31.39], [10.26, 12.71, 31.39], [4.86, 15.81, 30.57], [7.4, 12.93, 30.57], [7.39, 10.33, 29.63], [4.8, 13.22, 29.72], [4.8, 10.61, 28.78], [11.44, 13.56, 28.87], [10.99, 10.99, 27.91], [4.63, 7.82, 28.29], [8.3, 10.91, 27.04], [5.71, 14.11, 27.34], [5.79, 11.63, 26.41], [3.17, 14.43, 26.29], [3.27, 11.87, 25.56], [5.94, 9.41, 24.83], [7.17, 14.56, 25.06], [1.17, 5.51, 44.54], [7.73, 5.83, 44.01], [1.0, 2.9, 44.12], [5.34, 6.29, 43.06], [2.73, 9.16, 43.01], [2.62, 6.49, 42.36], [9.25, 9.42, 42.3], [8.88, 6.74, 41.52], [2.33, 3.79, 41.59], [6.02, 6.91, 40.57], [8.58, 4.01, 40.56], [3.4, 7.16, 39.77], [10.02, 10.05, 39.77], [9.99, 7.48, 38.89], [3.38, 4.6, 38.89], [7.13, 7.71, 38.08], [9.67, 4.83, 38.08], [9.35, 2.18, 37.27], [6.81, 5.06, 37.27], [1.69, 8.24, 36.41], [4.23, 5.36, 36.41], [8.26, 8.54, 35.55], [1.64, 5.66, 35.55], [1.32, 3.01, 34.73], [7.93, 5.89, 34.73], [2.53, 9.0, 33.92], [5.07, 6.12, 33.92], [9.1, 9.3, 33.06], [2.49, 6.42, 33.06], [2.45, 3.85, 32.2], [9.06, 6.72, 32.2], [8.74, 4.08, 31.39], [6.2, 6.95, 31.39], [9.95, 10.06, 30.57], [3.33, 7.18, 30.57], [3.3, 4.61, 29.62], [9.9, 7.47, 29.61], [9.95, 4.97, 28.84], [7.32, 7.76, 28.75], [7.01, 4.99, 28.11], [0.44, 2.28, 28.26], [4.23, 5.42, 26.82], [10.57, 8.2, 26.85], [1.67, 5.65, 25.9], [7.96, 8.15, 25.99], [8.2, 5.56, 25.84], [1.54, 3.02, 25.94], [3.56, 9.28, 25.82], [9.31, 17.02, 44.54], [3.66, 0.07, 44.01], [9.13, 14.41, 44.12], [1.28, 0.54, 43.06], [7.81, 3.4, 43.01], [7.7, 0.73, 42.36], [5.18, 3.66, 42.3], [4.81, 0.98, 41.52], [10.47, 15.3, 41.59], [1.95, 1.16, 40.57], [7.56, 15.52, 40.56], [8.49, 1.41, 39.77], [5.95, 4.3, 39.77], [5.93, 1.73, 38.89], [11.52, 16.11, 38.89], [3.06, 1.95, 38.08], [8.66, 16.34, 38.08], [8.34, 13.69, 37.27], [5.79, 16.57, 37.27], [6.77, 2.48, 36.41], [3.21, 16.87, 36.41], [4.19, 2.79, 35.55], [9.78, 17.17, 35.55], [9.46, 14.52, 34.73], [3.87, 0.14, 34.73], [7.62, 3.24, 33.92], [1.0, 0.37, 33.92], [5.03, 3.55, 33.06], [7.58, 0.67, 33.06], [10.58, 15.35, 32.2], [4.99, 0.97, 32.2], [7.72, 15.58, 31.39], [2.13, 1.2, 31.39], [5.88, 4.3, 30.57], [8.42, 1.43, 30.57], [11.42, 16.11, 29.71], [5.82, 1.72, 29.68], [8.83, 16.38, 28.99], [3.31, 2.1, 28.84], [5.88, 16.7, 28.26], [8.59, 13.68, 28.18], [3.02, 16.92, 27.22], [6.65, 2.35, 27.13], [9.5, 16.93, 26.42], [4.17, 2.7, 26.11], [3.88, 0.0, 25.96], [9.72, 14.32, 25.8], [8.47, 1.53, 25.34]], "relaxed_positions_A": [[1.73, 5.12, 6.7], [5.41, 7.99, 6.67], [5.15, 0.82, 6.66], [3.92, 5.13, 6.74], [4.37, 2.92, 6.9], [7.4, 7.25, 6.92], [6.48, 3.27, 7.05], [2.04, 3.06, 6.99], [8.72, 5.51, 6.87], [7.3, 1.18, 7.08], [8.4, 8.54, 8.29], [4.39, 6.59, 8.28], [2.03, 6.39, 8.41], [8.66, 2.27, 8.57], [7.66, 4.28, 8.54], [7.6, 17.24, 8.6], [6.59, 6.32, 8.69], [4.01, 2.17, 8.93], [1.68, 2.01, 8.89], [6.78, 0.09, 8.94], [7.82, 7.39, 10.3], [6.59, 3.24, 10.35], [4.06, 5.6, 10.33], [8.68, 5.25, 10.44], [1.72, 5.67, 10.53], [7.81, 1.36, 10.52], [2.05, 3.47, 10.6], [9.99, 7.83, 10.67], [0.85, 0.79, 10.69], [4.39, 3.39, 10.75], [3.9, 8.62, 12.07], [7.43, 4.45, 12.15], [6.83, 6.71, 12.16], [3.78, 1.84, 12.3], [4.58, 6.47, 12.39], [1.53, 2.16, 12.39], [8.43, 2.48, 12.47], [2.32, 6.24, 12.62], [1.72, 8.49, 12.63], [5.25, 4.32, 12.71], [7.82, 0.94, 14.01], [2.2, 3.51, 14.09], [8.3, 5.11, 14.1], [1.0, 0.86, 14.18], [7.43, 7.27, 14.26], [4.38, 2.96, 14.26], [9.63, 7.7, 14.33], [5.11, 7.37, 14.41], [5.63, 1.09, 14.42], [1.33, 5.53, 14.5], [5.38, 4.23, 15.8], [1.33, 2.3, 15.88], [8.16, 2.11, 15.89], [2.58, 6.61, 16.04], [4.58, 0.0, 16.12], [7.63, 4.32, 16.12], [3.53, 2.02, 16.21], [7.1, 6.52, 16.35], [4.77, 6.33, 16.36], [9.88, 4.4, 16.44], [4.77, 3.1, 17.75], [9.63, 7.54, 17.83], [1.0, 1.26, 17.84], [5.63, 0.93, 17.92], [7.82, 1.36, 17.99], [1.72, 5.67, 17.99], [5.11, 7.77, 18.07], [6.95, 3.52, 18.15], [3.9, 5.12, 18.16], [7.43, 7.69, 18.23], [0.86, 4.34, 19.56], [4.38, 0.15, 19.61], [3.8, 2.4, 19.61], [6.83, 6.19, 19.82], [1.55, 2.18, 19.81], [4.58, 6.5, 19.88], [2.31, 6.8, 19.96], [8.46, 1.93, 20.07], [7.85, 4.23, 20.07], [2.18, 0.0, 20.13], [1.75, 5.28, 21.52], [5.2, 7.81, 21.61], [5.34, 0.92, 21.5], [4.0, 5.24, 21.66], [4.48, 3.08, 21.69], [7.37, 7.32, 21.92], [6.67, 3.41, 21.77], [2.16, 3.13, 21.77], [8.73, 5.5, 21.9], [7.51, 1.25, 21.96], [8.4, 8.49, 23.72], [4.36, 6.55, 23.46], [2.02, 6.16, 23.7], [8.82, 2.35, 23.29], [7.77, 4.38, 23.47], [4.59, 0.09, 23.4], [6.38, 5.96, 23.32], [4.12, 2.46, 23.84], [1.83, 2.02, 23.53], [6.83, 0.1, 24.13], [7.83, 13.75, 6.7], [11.52, 16.62, 6.67], [2.09, 9.45, 6.66], [10.02, 13.76, 6.74], [10.47, 11.55, 6.9], [4.35, 15.88, 6.92], [3.43, 11.9, 7.05], [8.14, 11.7, 6.99], [5.67, 14.14, 6.87], [4.25, 9.81, 7.08], [5.34, 17.17, 8.29], [10.49, 15.22, 8.28], [8.14, 15.02, 8.41], [5.61, 10.9, 8.57], [4.61, 12.91, 8.54], [10.65, 8.61, 8.6], [3.54, 14.95, 8.69], [10.12, 10.8, 8.93], [7.79, 10.64, 8.89], [3.73, 8.72, 8.94], [4.77, 16.02, 10.3], [3.54, 11.87, 10.35], [10.17, 14.23, 10.33], [5.63, 13.88, 10.44], [7.83, 14.3, 10.53], [4.76, 9.99, 10.52], [8.15, 12.1, 10.6], [6.94, 16.46, 10.67], [6.95, 9.42, 10.69], [10.49, 12.02, 10.75], [10.01, 17.25, 12.07], [4.38, 13.08, 12.15], [3.78, 15.34, 12.16], [9.88, 10.47, 12.3], [10.68, 15.1, 12.39], [7.63, 10.79, 12.39], [5.38, 11.11, 12.47], [8.43, 14.87, 12.62], [7.82, 17.12, 12.63], [11.35, 12.95, 12.71], [4.77, 9.57, 14.01], [8.3, 12.14, 14.09], [5.25, 13.74, 14.1], [7.1, 9.49, 14.18], [4.38, 15.9, 14.26], [10.48, 11.59, 14.26], [6.58, 16.33, 14.33], [11.21, 16.0, 14.41], [2.58, 9.72, 14.42], [7.43, 14.16, 14.5], [2.32, 12.86, 15.8], [7.43, 10.93, 15.88], [5.11, 10.74, 15.89], [8.68, 15.24, 16.04], [10.68, 8.63, 16.12], [4.58, 12.95, 16.12], [9.63, 10.65, 16.21], [4.05, 15.15, 16.35], [10.88, 14.96, 16.36], [6.83, 13.03, 16.44], [10.88, 11.73, 17.75], [6.58, 16.17, 17.83], [7.1, 9.89, 17.84], [2.58, 9.56, 17.92], [4.77, 9.99, 17.99], [7.82, 14.3, 17.99], [11.21, 16.4, 18.07], [3.9, 12.15, 18.15], [10.01, 13.75, 18.16], [4.38, 16.32, 18.23], [6.94, 12.92, 19.53], [10.45, 8.77, 19.58], [9.87, 11.02, 19.62], [3.76, 14.78, 19.77], [7.61, 10.76, 19.88], [10.68, 15.1, 19.85], [8.43, 15.42, 19.93], [5.36, 10.51, 20.13], [4.78, 12.79, 20.08], [8.3, 8.64, 20.26], [7.82, 13.89, 21.48], [11.35, 16.44, 21.62], [2.21, 9.4, 21.49], [10.16, 13.78, 21.63], [10.52, 11.59, 21.71], [4.39, 15.95, 21.73], [3.64, 11.92, 21.87], [8.13, 11.65, 21.9], [5.59, 14.09, 21.83], [4.3, 9.71, 22.06], [2.43, 0.07, 22.96], [10.4, 15.28, 23.33], [8.16, 15.29, 23.08], [6.47, 12.45, 24.42], [4.58, 13.04, 23.48], [10.58, 8.57, 23.4], [3.44, 14.81, 23.97], [10.15, 10.69, 23.63], [8.04, 10.88, 23.93], [3.51, 8.53, 23.73], [5.24, 11.27, 44.46], [2.64, 11.58, 43.93], [5.06, 8.65, 44.03], [9.41, 12.04, 42.98], [6.79, 14.91, 42.93], [6.68, 12.24, 42.28], [4.16, 15.17, 42.22], [3.79, 12.49, 41.44], [6.4, 9.55, 41.5], [10.09, 12.67, 40.49], [3.49, 9.77, 40.48], [7.47, 12.92, 39.69], [4.93, 15.81, 39.69], [4.91, 13.23, 38.81], [7.45, 10.36, 38.81], [11.2, 13.46, 38.0], [4.59, 10.58, 38.0], [4.27, 7.94, 37.18], [10.88, 10.81, 37.18], [5.75, 13.99, 36.32], [8.29, 11.12, 36.32], [3.17, 14.29, 35.46], [5.71, 11.42, 35.46], [5.39, 8.77, 34.65], [2.85, 11.65, 34.65], [6.6, 14.75, 33.84], [9.14, 11.87, 33.84], [4.01, 15.05, 32.98], [6.56, 12.18, 32.98], [6.51, 9.6, 32.11], [3.97, 12.48, 32.11], [3.65, 9.83, 31.3], [10.26, 12.71, 31.3], [4.86, 15.81, 30.49], [7.4, 12.94, 30.49], [7.39, 10.33, 29.57], [4.8, 13.23, 29.65], [4.82, 10.63, 28.72], [11.46, 13.58, 28.8], [10.98, 11.01, 27.86], [4.64, 7.81, 28.18], [8.29, 10.92, 26.99], [5.7, 14.1, 27.27], [5.8, 11.63, 26.35], [3.17, 14.44, 26.24], [3.27, 11.89, 25.52], [5.91, 9.38, 24.82], [7.19, 14.55, 25.03], [1.17, 5.51, 44.46], [7.72, 5.83, 43.93], [1.0, 2.9, 44.03], [5.34, 6.29, 42.98], [2.73, 9.16, 42.93], [2.62, 6.49, 42.28], [9.25, 9.42, 42.22], [8.88, 6.74, 41.44], [2.33, 3.79, 41.5], [6.02, 6.91, 40.49], [8.58, 4.02, 40.48], [3.4, 7.16, 39.69], [10.02, 10.05, 39.69], [9.99, 7.48, 38.81], [3.38, 4.6, 38.81], [7.13, 7.71, 38.0], [9.67, 4.83, 38.0], [9.35, 2.18, 37.18], [6.81, 5.06, 37.18], [1.68, 8.24, 36.32], [4.23, 5.36, 36.32], [8.25, 8.54, 35.46], [1.64, 5.66, 35.46], [1.32, 3.02, 34.65], [7.93, 5.89, 34.65], [2.53, 9.0, 33.84], [5.07, 6.12, 33.84], [9.1, 9.3, 32.98], [2.49, 6.42, 32.98], [2.45, 3.85, 32.11], [9.06, 6.72, 32.11], [8.74, 4.08, 31.3], [6.19, 6.95, 31.3], [9.94, 10.06, 30.49], [3.33, 7.18, 30.49], [3.27, 4.6, 29.63], [9.9, 7.47, 29.55], [9.98, 4.99, 28.78], [7.33, 7.78, 28.7], [7.04, 5.0, 28.05], [0.48, 2.29, 28.22], [4.27, 5.46, 26.57], [10.57, 8.19, 26.82], [1.67, 5.67, 25.84], [7.98, 8.18, 25.97], [8.22, 5.63, 25.78], [1.54, 3.06, 25.9], [3.52, 9.31, 25.77], [9.3, 17.02, 44.46], [3.66, 0.08, 43.93], [9.13, 14.41, 44.03], [1.27, 0.54, 42.98], [7.81, 3.4, 42.93], [7.7, 0.74, 42.28], [5.18, 3.67, 42.22], [4.81, 0.98, 41.44], [10.46, 15.3, 41.5], [1.95, 1.16, 40.49], [7.56, 15.52, 40.48], [8.49, 1.41, 39.69], [5.95, 4.3, 39.69], [5.92, 1.73, 38.81], [11.52, 16.11, 38.81], [3.06, 1.95, 38.0], [8.65, 16.34, 38.0], [8.33, 13.69, 37.18], [5.79, 16.57, 37.18], [6.77, 2.48, 36.32], [3.21, 16.87, 36.32], [4.18, 2.79, 35.46], [9.78, 17.17, 35.46], [9.46, 14.52, 34.65], [3.86, 0.14, 34.65], [7.61, 3.24, 33.84], [1.0, 0.37, 33.84], [5.03, 3.55, 32.98], [7.57, 0.67, 32.98], [10.58, 15.36, 32.11], [4.99, 0.97, 32.11], [7.72, 15.58, 31.3], [2.13, 1.2, 31.3], [5.88, 4.31, 30.49], [8.42, 1.43, 30.49], [11.42, 16.11, 29.64], [5.83, 1.72, 29.61], [8.84, 16.4, 28.93], [3.33, 2.13, 28.77], [5.9, 16.71, 28.2], [8.6, 13.69, 28.12], [3.02, 16.93, 27.16], [6.64, 2.36, 27.07], [9.51, 16.96, 26.37], [4.16, 2.72, 26.05], [3.9, 0.03, 25.92], [9.74, 14.36, 25.77], [8.48, 1.56, 25.31]], "largest_force_eV_per_A": 0.064}, "notes_on_the_results": {"warnings": ["NaHoS₂'s bare levels, and so the dipole, are those of its partly filled plane, and may be far from a real surface's. So may the line-up, where the crystals hardly bond.", "The joined cell has rearranged, moving an atom of O in Dy₂O₃ by 2.0 Å and an atom of Na in NaHoS₂ by 2.0 Å, and another search could end elsewhere."]}, "run_times": ["structure search with the learned potential PET-MAD and D3 (344 atoms): 871 s on 16 vCPUs (Intel Xeon).", "r²SCAN+rVV10 potentials and edges of a bulk crystal in our DFT code, 2 runs (4 to 40 atoms): 4 to 9 s each on 16 vCPUs (AMD EPYC).", "HSE06 band edges of a bulk crystal in our DFT code (40 atoms): 116 s on 60 vCPUs (AMD EPYC).", "HSE06 band edges of a bulk crystal in our DFT code (4 atoms): 23 s on 16 vCPUs (Intel Xeon).", "r²SCAN+rVV10 relaxation of a slab in our DFT code, 7 runs (144 to 344 atoms): 320 to 4,590 s each on 16 vCPUs (Intel Xeon).", "r²SCAN+rVV10 single point of a slab in our DFT code, 2 runs (344 atoms): 559 to 718 s each on 60 vCPUs (Intel Xeon).", "r²SCAN+rVV10 single point of a slab in our DFT code, 3 runs (144 to 200 atoms): 217 to 659 s each on 16 vCPUs (Intel Xeon)."]}